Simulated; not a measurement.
{"formula": "Ba5SiAt4", "space_group": "I4/m", "property": "relaxed structure and formation energy", "method": {"name": "r²SCAN+rVV10", "program": "our DFT code", "known_error": "On compounds with a large volume per atom in our tests, it missed measured formation enthalpies by 0.06 eV per atom and volumes by 1.7% on average."}, "notes": ["A learned potential took the relaxation's first steps, and DFT finished it. No distortion of lower symmetry was looked for, except any that an order of spins or orbitals brings, so the crystal may be unstable against one.", "The values with spin–orbit coupling rest on a further run, with no atom moved. All the others leave it out. In our tests on six compounds, our DFT code and VASP differed by 0.01 eV per atom on average in the coupling's effect on the formation energy.", "The hull is built from a list of measured and predicted phases of these elements, in the same method. Most of those were relaxed by a learned potential and then loosely by DFT, which in a few left the potential's cell as it was.", "The states at the Fermi level are averaged over about 0.1 eV.", "A label such as Ba1 counts that element's sites, in the structure's order.", "Our list of phases has no other structure of this formula, so none was compared.", "Nearly all the compounds of At from which the hull is built are copies of like elements' compounds, so a missing competing phase is likelier than usual.", "Spin–orbit coupling, left out unless a result names it, is strong in At. In our r²SCAN tests it raised four astatides' formation energies by 0.2 eV per At atom, lowered KAtF₄'s by as much, and narrowed the astatides' gaps by up to 0.9 eV.", "Astatine has no stable isotope, so this crystal is radioactive."], "structure": {"cell": {"a": 11.245, "c": 7.04}, "sites": [["Ba", "2a", 0, 0, 0], ["Ba", "8h", 0.2338, 0.4017, 0], ["Si", "2b", 0, 0, 0.5], ["At", "8h", 0.0877, 0.6885, 0]], "relaxed_in": "r²SCAN+rVV10", "before_relaxation": {"source": "a guess, made by putting other elements into another crystal's structure, with its cell estimated from like compounds, by learned potentials and a fit to DFT's volumes", "space_group": "I4/m", "cell": {"a": 11.398, "c": 7.047}, "sites": [["Ba", "2a", 0, 0, 0], ["Ba", "8h", 0.242, 0.3999, 0], ["Si", "2b", 0, 0, 0.5], ["At", "8h", 0.0842, 0.6813, 0]]}}, "values": {"formation_energy_eV_per_atom": -1.274, "energy_above_hull_meV_per_atom": 0, "band_gap_eV": 0.0, "states_at_fermi_level_per_eV_per_atom": 0.52, "unenhanced_sommerfeld_coefficient_mJ_per_K2_per_mol_of_atoms": 1.22, "density_g_per_cm3": 5.8, "volume_Å3_per_atom": 44.51, "magnetic_order": "none", "formation_energy_with_spin_orbit_eV_per_atom": -1.184, "band_gap_with_spin_orbit_eV": 0.0, "states_at_fermi_level_with_spin_orbit_per_eV_per_atom": 0.52, "dimensions_of_bonding": 3, "is_polar": false, "nearest_neighbours_Å": {"Ba–Si": 3.19, "Ba–At": 3.56}, "neighbours": {"Ba1": "2 Si at 3.52 Å and 4 At at 3.64 Å", "Ba2": "1 Si at 3.19 Å and 5 At at 3.56 to 3.75 Å", "Si": "6 Ba (4 at 3.19 and 2 at 3.52 Å) [octahedron, uneven bonds]", "At": "6 Ba at 3.56 to 3.75 Å"}, "lowest_mixture_of_other_formulas": [{"formula": "Ba4SiAt3", "space_group": "P2/c", "share_of_atoms": 0.8, "formation_energy_eV_per_atom": -1.252, "structure_is_by_analogy": true}, {"formula": "BaAt2", "space_group": "Pnma", "share_of_atoms": 0.15, "formation_energy_eV_per_atom": -1.819, "structure_is_by_analogy": true}, {"formula": "Ba", "share_of_atoms": 0.05}], "energy_above_that_mixture_meV_per_atom": 0}, "notes_on_the_results": {"notes": ["The formation energy is relative to bcc Ba, diamond Si and solid At₂ (a calculated form, as the solid has never been made).", "The relaxed crystal is itself among the listed phases, one built by analogy with a form of Ba₅SiI₄.", "No lower state came from starting with parallel or opposed spins."]}, "run_times": {"relaxation_and_ground_state": ["The learned potential PET-MAD, first guess at the structure, which DFT may not use (10 atoms): 8 s on 4 vCPUs (AMD EPYC).", "Our DFT code, r²SCAN+rVV10 single point, 2 runs (10 atoms): 31 s (96 k-points, light settings) and 2.2 min (24 k-points, spin-polarised) on 4 vCPUs (Intel Xeon).", "Our DFT code, r²SCAN+rVV10 single point, 8 runs (spin-polarised, light settings): from 33 s (10 atoms, 96 k-points) to 1.7 min (20 atoms, 48 k-points) on 16 vCPUs, summing to 7.9 min.", "Our DFT code, r²SCAN+rVV10 relaxation, 2 runs (10 atoms): 59 s (256 k-points, 3 steps) and 3.5 min (96 k-points, 15 steps) on 16 vCPUs (Intel Xeon).", "Our DFT code, r²SCAN+rVV10 single point with band energies (10 atoms, 96 k-points, bands at 91 k-points): 42 s on 16 vCPUs (Intel Xeon).", "Our DFT code, r²SCAN+rVV10 single point with density of states (10 atoms, 45 k-points, 360-point k-mesh for the density of states): 18 s on 16 vCPUs (Intel Xeon).", "Our DFT code, r²SCAN+rVV10+SOC single point with density of states (10 atoms, 45 k-points, 360-point k-mesh for the density of states): 3.5 min on 16 vCPUs (Intel Xeon).", "Together these used 4.7 vCPU-hours."]}}